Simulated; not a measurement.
{"material": "amorphous Si₆₁Al₃₉ oxynitride with 23% N", "family": "silicate, aluminate and oxynitride glasses", "design": {"Al": 39, "Mg": 0, "Sr": 0, "La": 0, "Y": 0, "Sc": 0, "Ta": 0, "Ti": 0, "nitrogen": 23}, "nominal_atomic_percent": {"Si": 23.29, "Al": 14.89, "O": 47.6, "N": 14.22}, "method": "One small cell of this glass, which a learned potential quenched from the melt. r²SCAN in the DFT code relaxed the atoms without spin, in a cell whose volume the potential had set, and HSE06 was run on the result. A gap lies between a cell's highest filled and lowest empty levels at Γ, so tail and defect states count. The formation energy is from the elements' crystals and O₂ and N₂ molecules, with no correction. The quench is many orders of magnitude faster than any real melt's, and the glass has no hydrogen or pores, so a deposited film may be denser or lighter. This composition may crystallise, unmix or lose nitrogen when it is really melted.", "check_against_measurements": "None of these values has been checked against measurements.", "atoms_in_the_cell": {"Al": 13, "N": 11, "O": 39, "Si": 18}, "shows_crystalline_order": false, "formation_energy_ev_per_atom": -2.51, "r2scan_gap_ev": 3.626, "hse06_gap_ev": 4.547, "relaxation": {"converged": true, "steps": 7, "energy_change_ev": -0.087, "largest_force_left_ev_per_angstrom": 0.023}, "structure_from_the_learned_potential": {"cubic_cell_side_angstrom": 10.049, "positions_angstrom": {"Al": [[1.826, 7.139, 9.859], [6.2, 8.216, 8.112], [2.461, 6.539, 7.303], [0.086, 8.154, 1.905], [3.336, 6.529, 4.785], [7.516, 7.452, 5.16], [5.193, 8.917, 1.188], [5.154, 9.107, 5.079], [9.676, 5.223, 8.46], [6.632, 4.125, 5.154], [2.864, 2.056, 7.73], [7.766, 9.698, 2.904], [1.12, 10.019, 9.198]], "N": [[9.494, 2.712, 2.111], [4.375, 2.002, 1.132], [6.585, 1.764, 9.063], [7.751, 9.297, 8.112], [4.07, 3.181, 8.664], [5.9, 7.174, 1.477], [2.779, 0.417, 8.486], [0.304, 2.32, 5.002], [5.521, 6.544, 8.772], [6.257, 4.271, 7.031], [3.914, 5.866, 6.442]], "O": [[9.59, 4.291, 6.984], [8.313, 7.864, 2.335], [4.854, 9.025, 6.983], [8.152, 1.048, 3.853], [9.083, 4.202, 9.805], [0.391, 9.112, 7.861], [2.616, 4.111, 1.063], [7.969, 5.242, 1.816], [6.551, 7.042, 6.584], [3.405, 6.543, 0.705], [9.457, 9.959, 1.981], [2.965, 1.974, 5.724], [5.115, 4.612, 0.635], [6.845, 8.87, 4.366], [7.081, 6.146, 4.031], [9.402, 1.002, 9.684], [8.949, 6.834, 8.255], [1.547, 1.126, 0.866], [0.952, 8.603, 0.332], [3.636, 9.553, 1.687], [8.689, 1.753, 7.235], [9.211, 8.057, 5.843], [2.355, 1.387, 3.245], [5.188, 3.313, 4.564], [8.084, 3.602, 4.43], [1.354, 5.913, 8.58], [2.892, 7.845, 8.469], [0.612, 8.037, 3.561], [2.841, 5.633, 3.343], [4.2, 7.917, 4.355], [4.835, 0.637, 4.464], [5.245, 1.812, 6.755], [1.363, 9.862, 5.265], [1.74, 7.202, 5.769], [7.06, 2.856, 1.317], [1.176, 2.403, 7.638], [1.075, 6.386, 1.387], [6.484, 0.175, 1.525], [5.067, 9.064, 9.427]], "Si": [[8.415, 3.806, 1.184], [5.089, 6.205, 0.316], [4.618, 1.99, 5.252], [5.446, 5.795, 7.228], [5.642, 2.885, 7.943], [8.99, 2.409, 3.864], [2.458, 5.578, 1.802], [9.941, 2.738, 6.72], [9.954, 1.293, 1.248], [9.086, 8.309, 7.652], [7.241, 6.563, 2.393], [3.041, 0.991, 1.776], [6.105, 1.679, 0.744], [8.051, 0.933, 8.496], [0.743, 8.353, 5.102], [3.823, 9.226, 8.305], [1.697, 1.343, 4.754], [3.959, 3.484, 0.307]]}}, "structure_relaxed_by_dft": {"cubic_cell_side_angstrom": 10.049, "positions_angstrom": {"Al": [[1.836, 7.132, 9.843], [6.207, 8.201, 8.107], [2.475, 6.521, 7.298], [0.111, 8.186, 1.898], [3.357, 6.51, 4.778], [7.545, 7.462, 5.147], [5.195, 8.927, 1.186], [5.157, 9.065, 5.078], [9.665, 5.217, 8.445], [6.641, 3.937, 5.255], [2.844, 2.055, 7.736], [7.786, 9.723, 2.92], [1.136, 10.032, 9.181]], "N": [[9.489, 2.733, 2.112], [4.366, 2.029, 1.147], [6.566, 1.765, 9.09], [7.746, 9.298, 8.115], [4.033, 3.202, 8.68], [5.902, 7.19, 1.463], [2.801, 0.413, 8.483], [0.279, 2.294, 5.017], [5.534, 6.532, 8.758], [6.245, 4.231, 7.063], [3.928, 5.855, 6.433]], "O": [[9.595, 4.28, 6.966], [8.322, 7.928, 2.264], [4.865, 8.997, 6.989], [8.107, 1.095, 3.849], [9.067, 4.179, 9.777], [0.386, 9.144, 7.853], [2.596, 4.128, 1.057], [7.974, 5.282, 1.751], [6.553, 7.02, 6.55], [3.407, 6.541, 0.688], [9.52, 10.004, 2.036], [2.936, 1.968, 5.732], [5.114, 4.625, 0.639], [6.87, 8.9, 4.388], [7.156, 6.241, 3.966], [9.398, 1.003, 9.701], [8.942, 6.836, 8.239], [1.562, 1.144, 0.852], [0.967, 8.61, 0.317], [3.646, 9.573, 1.708], [8.655, 1.775, 7.258], [9.224, 8.065, 5.857], [2.336, 1.379, 3.245], [5.199, 3.238, 4.583], [8.098, 3.626, 4.444], [1.347, 5.91, 8.569], [2.896, 7.834, 8.46], [0.596, 8.013, 3.564], [2.84, 5.631, 3.334], [4.234, 7.877, 4.328], [4.783, 0.591, 4.492], [5.185, 1.786, 6.793], [1.373, 9.842, 5.243], [1.76, 7.204, 5.763], [7.062, 2.875, 1.327], [1.141, 2.356, 7.664], [1.077, 6.397, 1.365], [6.471, 0.197, 1.536], [5.069, 9.057, 9.43]], "Si": [[8.419, 3.828, 1.166], [5.094, 6.214, 0.302], [4.585, 1.939, 5.278], [5.452, 5.778, 7.22], [5.603, 2.862, 7.978], [8.996, 2.427, 3.85], [2.449, 5.595, 1.802], [9.929, 2.723, 6.726], [9.969, 1.319, 1.245], [9.091, 8.322, 7.652], [7.272, 6.611, 2.354], [3.048, 1.011, 1.785], [6.095, 1.701, 0.777], [8.033, 0.938, 8.513], [0.754, 8.336, 5.101], [3.833, 9.209, 8.3], [1.68, 1.332, 4.755], [3.947, 3.512, 0.323]]}}, "run_times": ["a learned potential's quench at 7 K/ps in LAMMPS, 4 melts to a run, 4 runs (398 to 401 atoms): 4,077 to 4,146 s each on 4 vCPUs (AMD EPYC).", "a learned potential's quench of 6 small cells in LAMMPS (81 atoms): 240 s on 4 vCPUs (AMD EPYC).", "r²SCAN relaxation, 6 runs (79 to 81 atoms): 19 to 56 s each on 16 vCPUs (AMD EPYC, Intel Xeon).", "r²SCAN single point, 6 runs (79 to 81 atoms): 8 to 24 s each on 16 vCPUs (AMD EPYC, Intel Xeon).", "HSE06 single point, 6 runs (79 to 81 atoms): 10 to 20 s each on 16 vCPUs (AMD EPYC, Intel Xeon)."]}